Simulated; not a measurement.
{"material": "Ibam Ba₂ZnBi₂(010) on Fm-3m TbN(100)", "family": "junctions of semiconductors and insulators", "design": {"substrate": "TbN", "film": "Ba2ZnBi2", "fit": 1}, "method": "One abrupt interface between two stoichiometric slabs in vacuum, at 0 K, with the film strained to the substrate. Indices are on the axes of each space group's standard setting. Each crystal was relaxed beforehand in r²SCAN+rVV10 in VASP. The learned potential PET-MAD ranked its faces and endings, and with D3 chose the arrangement, and but for magnetic metals and some other magnets set the film's thinning and inner displacements and each slab's far face, which DFT holds as they are. r²SCAN+rVV10 in our DFT code (PAW, 480 eV, dipole correction) relaxed up to 6 Å on each side of the interface, and the same atoms of each slab alone, for up to three pairs of endings. The values are those of the pair with the highest work of separation less the cost of its two cuts, which is the potential's less what the bare slabs gain in DFT. Band edges are those of the unstrained bulk crystals in HSE06, plus any spin–orbit shift from r²SCAN in VASP, lined up by the atoms' potentials in each slab's middle, and followed to the interface along any field there.", "check_against_measurements": {"summary": "The valence offsets were compared with published measurements on 103 pairs, whatever face was measured, and the conduction offsets on 40, many of them derived from measured gaps. They were 0.91 and 0.93 eV off (root mean square). Half of the valence offsets were within 0.38 eV, but 19 missed by over 1 eV, and the worst by 3.9 eV. Sorted afterwards, those with a face that is said to be made neutral by a partly filled plane, or with a warning of a field, did no better than predicting no change, and those with a gap of over 6 eV were about 1.2 eV off. The work and the dipole are unchecked. About a fifth of the library was added after this comparison: most of its magnets, ordered alloys and semimetals, every crystal of over 24 atoms, and those with Pr, Nd or a noble gas.", "properties": {"valence offset": {"bar": "missed, with a mean error in a change of 0.92 eV, against a bar of 0.35 and 1.76 for predicting no change", "least_change_taken_as_resolved": "0.95 eV"}, "conduction offset": {"bar": "missed, with a mean error in a change of 0.70 eV, against a bar of 0.35 and 1.42 for predicting no change", "least_change_taken_as_resolved": "0.95 eV"}}}, "known_limit": "Where our DFT code holds a lanthanide's 4f shell in the core, it uses pslibrary's PAW files with an added f projector. That projector was set by agreement with VASP, so a repeat in VASP isn't wholly independent. Our DFT code often warns that a k-mesh, which is shifted off Γ, lacks the crystal's symmetry. For 107 bulk crystals with that warning, the HSE06 gaps were within 0.1 eV of VASP's. Its effect on the slabs is untested.", "warnings": ["Spin–orbit coupling may close or invert Ba₂ZnBi₂'s gap, which these edges don't allow for, so they may be out by a few tenths of an eV.", "The 4f electrons of Tb are held in the core, as for a trivalent atom, by pslibrary's PAW files with an added f projector that was set by agreement with VASP.", "Nothing tests how far the two crystals would react in time, or whether this interface could be grown. Other faces, endings or oxygen contents can give very different values."], "caution": "Some of these results are doubtful; see the notes after them.", "substrate": {"formula": "TbN", "space_group": "Fm-3m", "lattice_lengths_A": [4.916, 4.916, 4.916], "face": "(100)", "cells_in_the_ending": 1, "outer_planes_before_relaxing": "TbN, TbN at 2.5 Å", "on_the_relaxed_bare_face": "each element's outermost atom lies at a depth of 0.0 Å for Tb and 0.1 Å for N", "hse06_gap_eV": 0.73, "r2scan_rvv10_gap_without_spin_orbit_coupling_eV": 0.28, "spin_orbit_coupling_included": true, "bare_ionisation_energy_eV": 3.82, "bare_electron_affinity_eV": 3.09}, "film": {"formula": "Ba2ZnBi2", "space_group": "Ibam", "lattice_lengths_A": [7.304, 14.387, 7.094], "face": "(010)", "cells_in_the_ending": 1, "outer_planes_before_relaxing": "Ba₂, Bi₂ at 0.3 Å, Zn₂ at 1.9 Å", "on_the_relaxed_bare_face": "each element's outermost atom lies at a depth of 0.0 Å for Ba, 0.3 Å for Bi and 1.9 Å for Zn", "note": "The lattice lengths are the unstrained crystal's, and the bare levels the strained film's.", "hse06_gap_eV": 0.03, "r2scan_rvv10_gap_without_spin_orbit_coupling_eV": 0.37, "spin_orbit_coupling_included": true, "bare_ionisation_energy_eV": 2.42, "bare_electron_affinity_eV": 2.39}, "fit": "1 cell of Ba₂ZnBi₂(010) on 4 of TbN(100), with [100] along [011], in 48.3 Å² and 112 atoms; the film is strained by −2.0% and −4.8% in the plane and +2.1% along its normal", "values": {"valence_offset_eV": 1.31, "conduction_offset_eV": 0.61, "work_of_separation_J_per_m2": 0.62, "shortest_distance_across_A": 3.06, "interface_dipole_eV": -0.09, "alignment": "a broken gap (type III), with the lower conduction edge in TbN and the higher valence edge in Ba₂ZnBi₂"}, "standard_errors": {"valence_offset_eV": 0.2, "conduction_offset_eV": 0.2, "interface_dipole_eV": 0.2}, "definitions": {"valence_offset_eV": "The film's valence edge less the substrate's.", "conduction_offset_eV": "The film's conduction edge less the substrate's.", "work_of_separation_J_per_m2": "The energy to part the interface into two relaxed slabs, with the film still strained.", "shortest_distance_across_A": "The shortest distance between an atom of the substrate and one of the film.", "interface_dipole_eV": "How far joining raises the film's levels against the substrate's, from where a common vacuum level puts them.", "standard_errors": "Rough allowances for tied endings, a field in a slab, charge in r²SCAN's bands or a semimetal's gap on the k-mesh. They aren't statistical, and leave out the method's own error."}, "search": ["the learned potential PET-MAD, with D3's dispersion, relaxed 32 placings, and has a work of separation of 0.67 J/m² for this one", "TbN ends, before relaxing and in one cell of its face, in TbN, TbN at 2.5 Å", "Ba₂ZnBi₂ ends, before relaxing and in one cell of its face, in Ba₂, Bi₂ at 0.3 Å, Zn₂ at 1.9 Å", "the potential has no spin, and was given Y in place of Tb"], "other_endings": [], "bonding": "shortest distance across 3.06 Å (Ba–N, the film's atom first); contacts within 1.17 times their covalent radii and 0.7 Å of both atoms' shortest: Ba–N 4.1 per nm² at 3.06 Å, Bi–Tb 8.3 per nm² at 3.73–3.95 Å", "structure": {"cell_A": [[6.952, 0.0, 0.0], [0.0, 6.952, 0.0], [0.0, 0.0, 64.0]], "symbols": "Tb N Tb N Tb N Tb N Tb N Tb N Tb N Tb N Tb N Tb N Tb N Tb N Tb N Tb N Tb N Tb N Tb N Tb N Tb N Tb N Tb N Tb N Tb N Tb N Tb N Tb N Tb N Tb N Tb N Tb N Tb N Tb N Tb N Tb N Tb N Tb N Ba Ba Bi Bi Zn Zn Bi Bi Ba Ba Ba Ba Bi Bi Zn Zn Bi Bi Ba Ba Ba Ba Bi Bi Zn Zn Bi Bi Ba Ba Ba Ba Bi Bi Zn Zn Bi Bi Ba Ba", "substrate_atoms": 72, "positions_from_the_learned_potential_A": [[6.95, 6.95, 7.7], [1.73, 1.73, 7.73], [1.74, 1.74, 10.07], [6.95, 6.95, 10.06], [3.48, 3.48, 12.52], [1.74, 1.74, 12.52], [1.74, 1.74, 14.97], [-0.0, 3.48, 14.97], [0.0, 0.0, 17.43], [1.74, 1.74, 17.43], [1.74, 1.74, 19.89], [3.48, -0.0, 19.89], [0.0, 0.0, 22.35], [1.74, 1.74, 22.35], [1.72, 1.74, 24.8], [0.0, 6.95, 24.83], [0.01, 0.0, 27.25], [1.74, 1.76, 27.26], [6.95, 3.47, 7.7], [1.73, 5.21, 7.73], [1.74, 5.21, 10.07], [6.95, 3.47, 10.06], [3.48, 6.95, 12.52], [1.74, 5.21, 12.52], [1.74, 5.21, 14.97], [-0.0, 6.95, 14.97], [-0.0, 3.48, 17.43], [1.74, 5.21, 17.43], [1.74, 5.21, 19.89], [3.48, 3.48, 19.89], [-0.0, 3.48, 22.35], [1.74, 5.21, 22.35], [1.72, 5.21, 24.78], [6.94, 3.48, 24.83], [6.94, 3.48, 27.25], [1.76, 5.19, 27.06], [3.48, 6.95, 7.7], [5.21, 1.73, 7.73], [5.22, 1.74, 10.07], [3.47, 6.95, 10.06], [6.95, 3.48, 12.52], [5.21, 1.74, 12.52], [5.21, 1.74, 14.97], [3.48, 3.48, 14.97], [3.48, -0.0, 17.43], [5.21, 1.74, 17.43], [5.21, 1.74, 19.89], [6.95, -0.0, 19.89], [3.48, -0.0, 22.35], [5.21, 1.74, 22.35], [5.23, 1.74, 24.78], [3.47, 0.0, 24.81], [3.47, 0.0, 27.12], [5.19, 1.71, 27.06], [3.48, 3.47, 7.7], [5.21, 5.21, 7.73], [5.22, 5.21, 10.07], [3.47, 3.47, 10.06], [6.95, 6.95, 12.52], [5.21, 5.21, 12.52], [5.21, 5.21, 14.97], [3.48, 6.95, 14.97], [3.48, 3.48, 17.43], [5.21, 5.21, 17.43], [5.21, 5.21, 19.89], [6.95, 3.48, 19.89], [3.48, 3.48, 22.35], [5.21, 5.21, 22.35], [5.24, 5.22, 24.8], [3.48, 3.48, 24.81], [3.48, 3.48, 27.12], [5.2, 5.23, 27.25], [5.42, 2.07, 56.3], [1.48, 5.55, 56.3], [4.94, 5.54, 55.95], [1.96, 2.07, 55.95], [3.45, 0.33, 54.29], [3.45, 3.81, 54.29], [1.97, 5.54, 52.67], [4.93, 2.07, 52.67], [1.42, 2.06, 52.27], [5.47, 5.55, 52.27], [2.01, 5.55, 48.96], [4.9, 2.06, 48.96], [1.44, 2.08, 48.59], [5.46, 5.53, 48.59], [6.93, 3.8, 46.94], [6.93, 0.33, 46.95], [5.45, 2.05, 45.29], [1.44, 5.56, 45.29], [4.9, 5.54, 44.92], [2.0, 2.07, 44.92], [5.48, 2.07, 41.61], [1.42, 5.54, 41.61], [4.92, 5.55, 41.24], [1.98, 2.05, 41.24], [3.45, 0.32, 39.59], [3.45, 3.8, 39.6], [1.98, 5.53, 37.95], [4.92, 2.08, 37.94], [1.42, 2.06, 37.58], [5.47, 5.55, 37.57], [1.99, 5.53, 34.27], [4.92, 2.06, 34.26], [1.47, 2.06, 33.9], [5.44, 5.54, 33.89], [6.93, 3.78, 32.24], [6.95, 0.29, 32.24], [5.52, 2.06, 30.46], [1.4, 5.53, 30.46], [4.89, 5.49, 30.31], [2.04, 2.01, 30.32]], "relaxed_positions_A": [[6.95, 6.95, 7.7], [1.73, 1.73, 7.73], [1.74, 1.74, 10.07], [6.95, 6.95, 10.06], [3.48, 3.48, 12.52], [1.74, 1.74, 12.52], [1.74, 1.74, 14.97], [0.0, 3.48, 14.97], [0.0, 0.0, 17.43], [1.74, 1.74, 17.43], [1.74, 1.74, 19.89], [3.48, 0.0, 19.89], [0.0, 0.0, 22.35], [1.74, 1.74, 22.35], [1.72, 1.74, 24.81], [0.01, 6.96, 24.84], [-0.0, 0.02, 27.29], [1.75, 1.75, 27.29], [6.95, 3.47, 7.7], [1.73, 5.21, 7.73], [1.74, 5.21, 10.07], [6.95, 3.47, 10.06], [3.48, 6.95, 12.52], [1.74, 5.21, 12.52], [1.74, 5.21, 14.97], [0.0, 6.95, 14.97], [0.0, 3.48, 17.43], [1.74, 5.21, 17.43], [1.74, 5.21, 19.89], [3.48, 3.48, 19.89], [0.0, 3.48, 22.35], [1.74, 5.21, 22.35], [1.72, 5.22, 24.81], [6.94, 3.48, 24.84], [6.95, 3.49, 27.29], [1.76, 5.18, 27.07], [3.48, 6.95, 7.7], [5.21, 1.73, 7.73], [5.22, 1.74, 10.07], [3.47, 6.95, 10.06], [6.95, 3.48, 12.52], [5.21, 1.74, 12.52], [5.21, 1.74, 14.97], [3.48, 3.48, 14.97], [3.48, 0.0, 17.43], [5.21, 1.74, 17.43], [5.21, 1.74, 19.89], [6.95, 0.0, 19.89], [3.48, 0.0, 22.35], [5.21, 1.74, 22.35], [5.24, 1.75, 24.8], [3.47, 0.0, 24.83], [3.47, 0.01, 27.15], [5.19, 1.71, 27.07], [3.48, 3.47, 7.7], [5.21, 5.21, 7.73], [5.22, 5.21, 10.07], [3.47, 3.47, 10.06], [6.95, 6.95, 12.52], [5.21, 5.21, 12.52], [5.21, 5.21, 14.97], [3.48, 6.95, 14.97], [3.48, 3.48, 17.43], [5.21, 5.21, 17.43], [5.21, 5.21, 19.89], [6.95, 3.48, 19.89], [3.48, 3.48, 22.35], [5.21, 5.21, 22.35], [5.23, 5.22, 24.81], [3.48, 3.48, 24.83], [3.48, 3.48, 27.15], [5.2, 5.23, 27.29], [5.43, 2.03, 56.28], [1.49, 5.51, 56.28], [4.95, 5.5, 55.93], [1.97, 2.03, 55.93], [3.46, 0.29, 54.27], [3.46, 3.77, 54.27], [1.97, 5.5, 52.66], [4.94, 2.03, 52.65], [1.43, 2.02, 52.25], [5.48, 5.51, 52.25], [2.01, 5.51, 48.94], [4.91, 2.02, 48.94], [1.45, 2.04, 48.57], [5.47, 5.49, 48.57], [6.94, 3.76, 46.92], [6.94, 0.29, 46.93], [5.46, 2.01, 45.28], [1.45, 5.52, 45.27], [4.91, 5.5, 44.91], [2.01, 2.03, 44.9], [5.49, 2.03, 41.59], [1.43, 5.5, 41.59], [4.93, 5.51, 41.22], [1.99, 2.01, 41.23], [3.46, 0.28, 39.57], [3.46, 3.76, 39.58], [1.99, 5.49, 37.93], [4.92, 2.04, 37.92], [1.43, 2.02, 37.56], [5.48, 5.51, 37.55], [1.98, 5.48, 34.26], [4.93, 2.01, 34.25], [1.47, 2.01, 33.94], [5.45, 5.48, 33.93], [6.92, 3.71, 32.25], [6.95, 0.24, 32.25], [5.55, 1.99, 30.41], [1.38, 5.47, 30.42], [4.92, 5.43, 30.33], [2.01, 1.95, 30.33]], "largest_force_eV_per_A": 0.012}, "notes_on_the_results": {"warnings": ["In the slab of Ba₂ZnBi₂, the elements' potentials have shifted from the bulk's by amounts that differ by 0.27 eV, and their mean places its edges.", "In r²SCAN's narrower gaps the two crystals' bands overlap, so charge that passes between them may make the offsets too small."]}, "run_times": ["structure search with the learned potential PET-MAD and D3 (112 atoms): 139 s on 16 vCPUs (AMD EPYC).", "r²SCAN+rVV10 potentials and edges of a bulk crystal in our DFT code, 2 runs (2 to 10 atoms): 4 to 13 s each on 16 vCPUs (AMD EPYC).", "HSE06 band edges of a bulk crystal in our DFT code (2 atoms): 8 s on 16 vCPUs (AMD EPYC).", "HSE06 band edges of a bulk crystal in our DFT code (10 atoms): 21 s on 16 vCPUs (AMD EPYC).", "r²SCAN+rVV10 relaxation of a slab in our DFT code, 3 runs (40 to 112 atoms): 45 to 255 s each on 16 vCPUs (AMD EPYC, Intel Xeon).", "r²SCAN+rVV10 single point of a slab in our DFT code, 3 runs (40 to 112 atoms): 23 to 277 s each on 16 vCPUs (AMD EPYC, Intel Xeon)."]}